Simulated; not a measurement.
{"property": "nucleation of a metal on a surface: a small cluster, flat against heaped", "metal": "Nb", "atoms": 5, "substrate": "Ru(0001)", "series": ["Nb clusters on Ru(0001), by the number of atoms", "Clusters of 5 atoms on Ru(0001), by the metal", "Clusters of 5 Nb atoms, by the substrate"], "slab": "The slab was cut from the bulk crystal, and its lowest 32 atoms are held. Its cell has 64 atoms.", "method": "Plane-wave PAW DFT, with a dipole correction, a 3×3 k-mesh and 0.15 eV of Gaussian smearing, from which the energies are extrapolated to none. r²SCAN+rVV10 (cutoff 450 eV) chose the structures. RPBE (420 eV) and PBEsol (420 eV) relaxed those again wherever they give a value, with no wider search. Each of these has its own lattice constant, with r²SCAN+rVV10's c/a. In the DFT code each final energy had a search for lower electronic states with collinear spins, which doesn't try every magnetic order. There is no spin–orbit, zero-point or thermal term, and no vibrations were calculated. The free atom is in each method's lowest state, which needn't be the real atom's.", "search": "The learned potentials PET-MAD-S v1.6.0 and PET-OMat-S v1.0.0 (with D3) relaxed 200 random, grown and altered starts, and any that split or came within 4.3 Å of its periodic image was dropped. r²SCAN+rVV10 at 450 eV on a 2×2 k-mesh shifted off Γ began to relax 15 of their low structures, and went on with 6, of which 3 had the full settings. A potential also chose some of the relaxations' steps, but every structure here ends on DFT's own forces (at most 0.06 eV/Å, or 0.08 in the other relaxed methods).", "definitions": "A cluster is heaped if an atom sits on top of others, or stands over 1.2 Å above one and clearly further from the slab, so an upright one counts. Any other is called flat, and can be tilted, puckered or even three-dimensional. Either may be a saddle. One under which a bond of the slab has parted counts apart, as reacted. Reactions, alloying and defects weren't searched for. But for their difference, the energies are of the lower of flat and heaped, and a positive binding is a gain.", "known_errors": "This method missed our own marks against measurements. In r²SCAN+rVV10, dimers' binding on metals had a median error of 47% (0.09 eV; always guessing the measured median gives 34%), too strong in 6 of 14, with the right sign in 10 of 11 changes over 0.1 eV. Lone atoms' binding, nearly all on metals, had a median error of 26% (0.53 eV; always guessing the measured median gives 15%), too strong in 21 of 26, with the right sign in 48 of 62 changes over 0.1 eV. Whether the flat cluster of six is the lower gave the observed wetting in 50 of 59 pairs, and wrongly said 'wets' in 9 and 'does not wet' in 0, while guessing that metals alone are wetted gets 50. No nitride, silica or passivated face was among these. A search of twice the effort from another seed, on 25 random pairs of this sort, ended over 0.1 eV lower for 8 of 129 structures and as much higher for 1 (by at most 1.2 eV, or 11% of that one's binding against free atoms). It found 6 forms that the first hadn't, and missed 3. With a denser mesh (and a metal one layer thicker) or a wider sheet, the binding per atom of 12 clusters of four against free atoms moved by at most 0.09 eV (2%). Heaped less flat moved by at most 0.11 eV (10% of its mean size), but for one case whose new search missed the lowest heap, by 2.0 eV.", "doubts": ["Some of these results are doubtful; see the notes after them."], "energies_eV": {"heaped less flat, for the whole cluster (positive if flat is lower)": {"r²SCAN+rVV10": 1.7, "RPBE": 1.37, "PBEsol": 1.51}, "binding per atom, against lone adatoms": {"r²SCAN+rVV10": -0.18, "RPBE": -0.15, "PBEsol": -0.12}, "binding of the last atom, against a lone adatom": {"r²SCAN+rVV10": -0.24, "RPBE": -0.2, "PBEsol": -0.12}, "energy per atom over the bulk metal": {"r²SCAN+rVV10": 0.07, "RPBE": 0.14, "PBEsol": 0.17}, "binding per atom, against free atoms": {"r²SCAN+rVV10": 6.69, "RPBE": 6.24, "PBEsol": 7.53}, "binding against two clusters, of 3 and 2 atoms": {"r²SCAN+rVV10": -0.38, "RPBE": -0.37, "PBEsol": -0.22}}, "agreement_on_the_sign": {"heaped less flat, for the whole cluster (positive if flat is lower)": "all 3 methods agree", "binding per atom, against lone adatoms": "all 3 methods agree"}, "structures_in_r²SCAN+rVV10": {"surface_cell_ang": [[10.79, 0.0], [5.39, 9.34]], "flat": {"shape": "planar", "raised_atoms": 0, "distances_between_neighbours_ang": [2.75, 2.75, 2.94, 2.94, 3.2, 3.2, 3.25], "each_atom's_nearest_in_the_slab_ang": ["Ru 2.38", "Ru 2.34, Ru 2.46", "Ru 2.34, Ru 2.46", "Ru 2.35, Ru 2.39, Ru 2.54", "Ru 2.35, Ru 2.39, Ru 2.54"], "heights_over_the_clean_slab's_highest_atom_but_H_ang": [2.19, 2.04, 2.04, 1.93, 1.93], "largest_move_of_a_slab_atom_but_H_ang": 0.18, "bader_charge_e": 3.07, "atoms'_Hirshfeld_moments_muB": [0.0, 0.0, 0.0, 0.0, 0.0], "moment_of_the_cell_muB": 0.0, "work_function_eV": 3.22, "binding_within_the_cluster_lifted_off_and_frozen_eV": 10.13, "binding_of_that_frozen_cluster_to_the_slab_eV": 23.3, "distance_to_its_periodic_image_ang": 5.1, "atoms_from_its_middle_ang": ["Nb 0.51 0.29 0.16", "Nb -2.22 0.59 0.01", "Nb -0.59 -2.22 0.01", "Nb -0.26 3.12 -0.10", "Nb 2.57 -1.79 -0.10"], "nearest_slab_atoms_ang": ["Ru -3.18 -0.27 -1.94", "Ru -1.83 -2.61 -1.94", "Ru -0.42 4.51 -1.99", "Ru 3.69 -2.62 -1.99", "Ru -0.45 -0.26 -1.94", "Ru 2.31 -0.19 -1.85", "Ru 0.99 2.09 -1.85", "Ru 0.95 -2.64 -1.86", "Ru -1.82 2.14 -1.86", "Ru -0.42 -4.93 -2.02", "Ru -4.48 2.10 -2.02"]}, "heaped": {"shape": "three-dimensional", "raised_atoms": 1, "distances_between_neighbours_ang": [2.58, 2.58, 2.69, 2.69, 2.99, 2.99, 3.0, 3.01], "each_atom's_nearest_in_the_slab_ang": ["Ru 2.49, Ru 2.50, Ru 2.50", "Ru 2.48, Ru 2.52, Ru 2.58", "Ru 2.48, Ru 2.52, Ru 2.58", "Ru 2.49, Ru 2.50, Ru 2.50", "Ru 3.81"], "heights_over_the_clean_slab's_highest_atom_but_H_ang": [2.01, 2.1, 2.1, 2.01, 3.61], "largest_move_of_a_slab_atom_but_H_ang": 0.27, "bader_charge_e": 2.59, "atoms'_Hirshfeld_moments_muB": [0.0, 0.0, 0.0, 0.0, 0.0], "moment_of_the_cell_muB": 0.0, "work_function_eV": 3.46, "binding_within_the_cluster_lifted_off_and_frozen_eV": 13.23, "binding_of_that_frozen_cluster_to_the_slab_eV": 18.5, "distance_to_its_periodic_image_ang": 6.8, "atoms_from_its_middle_ang": ["Nb 0.55 2.06 -0.36", "Nb -0.54 -2.04 -0.27", "Nb -2.03 0.56 -0.27", "Nb 2.05 -0.55 -0.36", "Nb -0.03 -0.02 1.25"], "nearest_slab_atoms_ang": ["Ru -0.74 1.18 -2.30", "Ru 0.65 -1.24 -2.30", "Ru 2.04 1.17 -2.17", "Ru 0.65 3.58 -2.34", "Ru 3.43 -1.23 -2.34", "Ru -2.05 -1.18 -2.10", "Ru -0.71 -3.56 -2.35", "Ru -3.44 1.16 -2.35"]}}, "lone_adatom": {"binding_against_the_free_atom_eV": {"r²SCAN+rVV10": 6.86, "RPBE": 6.39, "PBEsol": 7.65}, "in_r²SCAN+rVV10": {"each_atom's_nearest_in_the_slab_ang": ["Ru 2.39, Ru 2.39, Ru 2.39"], "heights_over_the_clean_slab's_highest_atom_but_H_ang": [1.8], "largest_move_of_a_slab_atom_but_H_ang": 0.13, "bader_charge_e": 0.88, "atoms'_Hirshfeld_moments_muB": [0.0], "moment_of_the_cell_muB": 0.0, "work_function_eV": 4.34}}, "free_atom's_unpaired_electrons": {"r²SCAN+rVV10": 5.0, "RPBE": 5.0, "PBEsol": 5.0}, "bulk_metal_cohesive_energy_eV": {"r²SCAN+rVV10": 6.76, "RPBE": 6.39, "PBEsol": 7.7}, "clean_slab_in_r²SCAN+rVV10": {"work_function_eV": 5.15}, "other_runs": "Those of the lone adatom, the clean slab and the other references are in this pair's record of two atoms, and each smaller cluster's in its own.", "notes_on_the_results": {"doubts": ["The program questioned the state or energy of the free atom in PBEsol (fractionally_occupied_shell)."]}, "run_times": ["search for a cluster's structures on the learned potential PET-MAD-S v1.6.0 (69 atoms): 668 s on 8 vCPUs (AMD EPYC).", "search for a cluster's structures on the learned potential PET-OMat-S v1.0.0 (69 atoms): 345 s on 8 vCPUs (AMD EPYC).", "r²SCAN+rVV10 points of a first look at a cluster (first steps chosen on PET-MAD-S v1.6.0, corrected to them), in the DFT code, 7 runs (69 atoms): 77 to 259 s each on 8 vCPUs (AMD EPYC, AMD EPYC 9755, Intel Xeon).", "r²SCAN+rVV10 points of a first look at a cluster (first steps chosen on PET-OMat-S v1.0.0, corrected to them), in the DFT code, 8 runs (69 atoms): 113 to 266 s each on 8 vCPUs (AMD EPYC 9755, Intel Xeon).", "r²SCAN+rVV10 points that relax a cluster (first steps chosen on PET-OMat-S v1.0.0, corrected to them), in the DFT code, 2 runs (69 atoms): 230 to 515 s each on 8 vCPUs (AMD EPYC 9755, Intel Xeon).", "r²SCAN+rVV10 points that relax a cluster (first steps chosen on PET-MAD-S v1.6.0, corrected to them), in the DFT code (69 atoms): 95 s on 8 vCPUs (AMD EPYC).", "r²SCAN+rVV10 points that relax a cluster, with the search for lower states (first steps chosen on PET-MAD-S v1.6.0, corrected to them), in the DFT code, 2 runs (69 atoms): 1,340 to 7,066 s each on 16 vCPUs (Intel Xeon, Intel Xeon 6975P-C).", "r²SCAN+rVV10 points that relax a cluster, with the search for lower states (first steps chosen on PET-OMat-S v1.0.0, corrected to them), in the DFT code (69 atoms): 2,008 s on 16 vCPUs (AMD EPYC).", "r²SCAN+rVV10 points that relax a cluster, with the search for lower states, in the DFT code (69 atoms): 5,017 s on 16 vCPUs (Intel Xeon).", "RPBE points that relax a cluster, with the search for lower states (first steps chosen on PET-MAD-S v1.6.0, corrected to them), in the DFT code (69 atoms): 569 s on 16 vCPUs (Intel Xeon).", "PBEsol points that relax a cluster, with the search for lower states (first steps chosen on PET-MAD-S v1.6.0, corrected to them), in the DFT code (69 atoms): 483 s on 16 vCPUs (AMD EPYC).", "r²SCAN+rVV10 single points of a cluster lifted off its slab, with the search for lower states, in the DFT code, 2 runs (5 atoms): 478 to 650 s each on 8 vCPUs (AMD EPYC).", "RPBE points that relax a cluster, with the search for lower states (first steps chosen on PET-OMat-S v1.0.0, corrected to them), in the DFT code (69 atoms): 316 s on 16 vCPUs (Intel Xeon).", "PBEsol points that relax a cluster, with the search for lower states (first steps chosen on PET-OMat-S v1.0.0, corrected to them), in the DFT code (69 atoms): 502 s on 16 vCPUs (Intel Xeon)."]}